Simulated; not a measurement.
{"formula": "Fr2AgF4", "space_group": "Cmce", "property": "Bader charges", "method": {"name": "r²SCAN, with Bader's analysis of the density", "program": "our DFT code", "known_error": "In our tests on over 100 crystals, our DFT code's and VASP's mean charges of an element differed by 0.01 e in the median, and by about 0.3 e at most, in perchlorates, where our DFT code's match a calculation with all the electrons."}, "notes": ["A Bader charge is not an oxidation state: in a salt it's usually smaller, and in an alloy it also counts how the atoms share the space.", "Our own script averages the atoms' charges, and gives any maximum of the density on a bond between two like atoms of a non-metal or metalloid to those atoms.", "The values leave out spin–orbit coupling.", "The remaining notes are on the crystal's structure and ground state.", "Nearly all the compounds of Fr from which the hull is built are copies of like elements' compounds, so a missing competing phase is likelier than usual.", "r²SCAN can choose the wrong magnetic order, or give one to a crystal that really has none."], "caution": "The crystal's structure or ground state is in some doubt; see the notes after the results.", "values": {"mean_charges_e": {"Fr": 0.93, "Ag": 1.2, "F": -0.77}, "mean_basin_volumes_Å3": {"Fr": 39.3, "Ag": 14.9, "F": 15.4}}, "structure": {"cell": {"a": 14.652, "b": 6.524, "c": 6.524}, "sites": [["Fr", "8d", 0.3562, 0, 0], ["Ag", "4a", 0, 0, 0], ["F", "8d", 0.1452, 0, 0], ["F", "8f", 0, 0.2285, 0.2285]], "relaxed_in": "r²SCAN", "starting_structure": "a guess, made by putting other elements into another crystal's structure, with its cell estimated from like compounds, by learned potentials and a fit to DFT's volumes"}, "ground_state": {"method": "r²SCAN", "program": "our DFT code", "energy_above_hull_meV_per_atom": 0, "magnetic_order": "ferromagnetic", "kind_of_order_is_decided_in_this_method": false}, "notes_on_the_results": {"notes": ["The remaining notes are on the crystal's structure and ground state.", "The magnetic order is undecided, since the lowest states are too close to rank with confidence.", "Without a U, the gap in r²SCAN of a compound with moments on an open d shell can be several times too narrow."]}, "run_times": {"this_property": ["Our DFT code, r²SCAN single point with Bader charges (14 atoms, 128 k-points, spin-polarised): 41 s on 16 vCPUs (Intel Xeon)."]}}